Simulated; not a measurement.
{"film": "amorphous In–Ga–Sn oxide (In:Ga:Sn = 4:1:1)", "defect": "an oxygen vacancy", "series": "Oxygen vacancies in amorphous In–Ga–Sn oxide (In:Ga:Sn = 4:1:1), from site to site", "method": "Plane-wave PAW DFT in our DFT code, at the one k-point (¼, ¼, ¼) and at the film's own fixed lattice. r²SCAN found the structures, with the middle of a smooth cutoff at 330 eV in the searches and then at 540 eV. HSE06, DD-PBE0 and HISS are single points at those structures, at 510 eV. DD-PBE0 has 1/ε∞ = 0.254 of exact exchange, by the film's calculated ε∞, and HISS is a double range-separated hybrid. An even number of electrons was relaxed without spin, and then tested for a lower magnetic state in r²SCAN, but in the hybrids only at saddles with a narrow gap. \"HSE06, relaxed\" is no single point, but has each structure converged again in HSE06. At each charge DFT relaxed starting structures about the site, and for a full shell that stayed there a learned potential proposed more. The lowest form at the site was taken, which needn't be the lowest in the cell. Where hops were searched, it then settled, step by step, into any lower minimum that it reaches with its electrons kept, either over less than 0.2 eV or, if that minimum is no hop away, by a way no higher than its lowest hop. Values are for the settled form unless they say otherwise. A vacancy lies at that O site of the perfect film which is left over when all O are matched to those by the least movement, so it can move while trapped electrons stay on some of the same metals. An ionised one often settles at another site, and its main level then includes that move. Annealing, which wasn't done, would let an ionised one find lower sites and the glass close up further about it, and so raise its levels. Where no other start held two electrons, some moved metals or an O by 1 to 3 Å to make room for them, and how fast such a form arises is unknown. A hop moves an O or H by over 1.5 Å to another site, or changes what an H is bonded to. It keeps any trapped electrons at every minimum and saddle on its way, and in r²SCAN has a barrier back of at least 0.15 eV. Its barrier is r²SCAN's highest saddle over the start, with no zero-point energy or correction for images. Where it has several, those within 0.1 eV of that one were tested too, and some lower ones, as where its prefactor is large. Its rate adds the waiting time over any of them that lengthens the wait by a quarter or more in some method. An untested one may still be the slowest. A rate is along that one way, and counts no time in any minimum but the start. A hop's end may fall further. A single hop may be undone, so these aren't the activation energies of diffusion. Climbing-image nudged elastic bands (NEBs) ran towards the likeliest neighbouring minima. A saddle was sought at each hump, and any that converged was relaxed down both sides, until saddles, or NEBs with no hump, joined the two ends, or a few rounds had run. The lowest hops found are given, with each sort of end in turn. Rates are from harmonic transition-state theory with quantum modes and no thermal expansion, times Skodje and Truhlar's tunnelling factor for a parabolic barrier. A prefactor is one saddle's rate divided by exp(−barrier/kT), so it includes the zero-point energy, which the barrier leaves out. Every method's rate has r²SCAN's prefactor, in which any other mode within 15 cm⁻¹ of zero counts as 15. The modes are the whole cell's, at the lower cutoff. Structures and charges are r²SCAN's. A metal counts as bonded to O and to H within 2.65 and 2.45 Å for In, 2.35 and 2.2 Å for Ga and 2.6 and 2.35 Å for Sn. A bond to O is broken or made if it passes that by 0.15 Å on both sides. Coordinates are in Å from the O, the vacant site, the H or the middle of two H.", "film's_making": "The film is modelled by 6 cubic and periodic cells of 155 atoms, with no surface and no hydrogen of their own. They're fully oxidised (In at +3, Ga at +3, Sn at +4), so no cation dopes them, and they have no carriers. A learned potential cooled each from a melt, at 30 K/ps from 1,900 to 700 K, at no pressure. Its cations began mixed at random, and cells so small can't show whether they would separate. r²SCAN relaxed the cells to zero pressure, though a cube keeps a shear stress, mostly of 1 to 2 GPa, and aged them: it put a vacancy (neutral, and +2) or a proton at each O, or a hydride beside each metal atom, relaxed, undid that and relaxed again, and kept forms that were over 0.04 eV lower with no O–O or metal–metal bond. A wider search can still find lower ones. A sputtered or ALD film isn't made so, and its structure may differ.", "known_errors": "A random sample of defects was repeated, across some tens of amorphous oxides of In or Sn with various other cations. At the same structures, 55 r²SCAN barriers differed in VASP by 0.04 eV (root mean square; 5% of their mean). Against the RPA at the same structures, 227 barriers differed by 14% of their mean in r²SCAN, 8% in HSE06, 7% in DD-PBE0 and 18% in HISS (root mean squares). On average r²SCAN's were 7% lower, and HISS's 7% higher. The following tests are of the same methods in amorphous In–Ga–Zn oxides, and not in this film. At 34 sites r²SCAN's search was repeated with twice the effort and another seed. Of their 50 lowest barriers, 37 stayed within 0.05 eV. The rest moved by a median of 24%, and three several-fold, mostly as the defect began in another form. At the full cutoff and with opposite finite differences, 12 hops' r²SCAN prefactors moved by 0.08 of a decade (root mean square; 20%), but the harmonic approximation itself wasn't tested. Converged again in cells eight times as large, in r²SCAN at the lower cutoff, 61 barriers moved by 0.10 eV (root mean square; 12% of their mean), and most where the defect rearranges the film widely. Nine more had saddles whose filled level lay over r²SCAN's conduction edge or within 0.3 eV of it, and at least four of those ionised. Even with their electrons kept at the defect, the nine fell by 25% on average (17% in HSE06 at those structures), and two by over 75%. ", "lab_check": "Nothing that this method gives for defects in this film has been checked against measurements. Against six measured amorphous oxides with Sn or Mg, HSE06's gaps were on average 31% too narrow, and HISS's and DD-PBE0's 12 and 15% off (root mean squares). What follows is of the same method in oxides of In, Ga and Zn alone. We found no measured barrier or rate that is known to be this defect's, so these values are unchecked. Models of films' anneals and transistors' drift that were built on like calculations have missed their tests against measurements.", "cell": {"atoms": "In40 Ga10 Sn10 O95", "side_Å": 12.74, "film's_density_g/cm³": 6.61}, "site": "cell 2, site 110 (In2Ga), an O that was chosen at random, apart from its cell's others", "charges": [{"charge": "+2", "start": {"vacant_O_site_in_the_perfect_film": {"its_metals_(and_how_many_O_each_has)": "Ga at 1.84 Å (4 O), In at 2.06 Å (5 O), In at 2.20 Å (6 O)", "Bader_charge_e": -1.28, "electron's_potential_energy_over_the_mean_at_O_eV": -0.01}}, "search": "10 relaxations at neighbouring places, 33 NEBs and 38 saddles", "hops": [{"hop": "the vacancy moves", "saddles_on_the_way": 2, "film's_change": {"furthest_move": "O by 1.90 Å", "move_over_0.5_Å": "9 O, 2 In and 2 Ga", "bonds_broken": "3 In–O and 1 Ga–O", "bonds_made": "4 In–O and 1 Ga–O"}, "saddle": {"its_unstable_mode_moves_most": "O", "moving_O's_metals": "Ga at 1.77 Å (4 O), In at 2.01 Å (6 O)", "atoms_within_3.5_Å_of_the_moving_O_xyz": "O 0.00 0.00 0.00; Ga -0.83 0.42 -1.51; In -0.05 -0.31 1.99; O 0.40 0.52 -2.85; O 2.39 -0.26 1.67; O -1.83 1.99 -1.18; O -2.18 0.34 2.26; O -1.02 -2.33 1.97; In 0.45 2.95 1.41; O 2.28 -1.91 -1.52; O -2.52 -0.15 -2.34; In -3.05 1.55 0.67", "imaginary_wavenumber_cm⁻¹": 91}, "end": {"metals_about_the_emptied_site": "InGaSn"}, "end_over_the_start_eV": {"r²SCAN": -0.2, "HSE06": -0.39, "DD-PBE0": -0.39, "HISS": -0.59, "HSE06, relaxed": -0.37}, "barrier_eV": {"r²SCAN": 0.26, "HSE06": 0.08, "DD-PBE0": 0.08, "HSE06, relaxed": 0.1}, "barrier's_range_across_methods": {"eV": 0.41, "percent_of_their_mean": 529}, "zero-point_change_eV": 0.05, "other_saddles_that_slow_it": [{"over_r²SCAN's_highest_eV": {"r²SCAN": -0.18, "HSE06": -0.07, "DD-PBE0": -0.07, "HISS": 0.02}, "imaginary_wavenumber_cm⁻¹": 45, "zero-point_change_eV": 0.02, "prefactor_THz": {"100 °C": 5.7, "250 °C": 6.8, "400 °C": 7.4}}], "rates": {"100 °C": {"prefactor_THz": 2.9, "log10_of_the_rate_per_second": {"r²SCAN": 8.9, "HSE06": 11.3, "DD-PBE0": 11.4, "HSE06, relaxed": 11.1}, "range_in_decades": 2.5}, "250 °C": {"prefactor_THz": 4.0, "log10_of_the_rate_per_second": {"r²SCAN": 10.1, "HSE06, relaxed": 11.6}, "range_in_decades": 1.5}, "400 °C": {"prefactor_THz": 4.6, "log10_of_the_rate_per_second": {"r²SCAN": 10.7}}}, "notes": ["No rate is given where the highest saddle counted, with its zero-point energy, is under 2kT, or where it would pass kT/h, as the theory then fails.", "Its rates count the other saddle given too, while the barrier and the prefactor beside them are those of r²SCAN's highest alone. A height over it is from single points at both saddles, as the search left them, with spin tested only at a narrow gap. Relaxed HSE06 takes HSE06's."]}, {"hop": "the vacancy moves", "saddles_on_the_way": 2, "film's_change": {"furthest_move": "O by 1.96 Å", "move_over_0.5_Å": "7 O and 1 In", "bonds_broken": "2 In–O and 1 Sn–O", "bonds_made": "5 In–O and 1 Sn–O"}, "saddle": {"its_unstable_mode_moves_most": "O", "moving_O's_metals": "Ga at 1.86 Å (4 O), In at 2.29 Å (6 O), Sn at 2.53 Å (6 O), In at 2.63 Å (6 O)", "atoms_within_3.5_Å_of_the_moving_O_xyz": "O 0.00 0.00 0.00; Ga 0.51 -1.62 -0.74; In -1.84 -0.38 1.32; Sn -1.64 0.25 -1.92; O -1.32 -1.71 -1.43; In 1.37 1.18 1.92; O -2.41 1.22 -0.08; O -0.74 1.33 2.28; O 0.80 -2.86 0.57; O 1.63 -1.45 -2.17; O 0.85 3.11 0.99; In -1.29 2.99 0.90; O -1.06 -1.47 2.97", "imaginary_wavenumber_cm⁻¹": 164}, "end": {"metals_about_the_emptied_site": "GaSn2"}, "end_over_the_start_eV": {"r²SCAN": -0.79, "HSE06": -0.68, "DD-PBE0": -0.68, "HISS": -0.68, "HSE06, relaxed": -0.64}, "barrier_eV": {"r²SCAN": 0.32, "HSE06": 0.52, "DD-PBE0": 0.53, "HISS": 0.72, "HSE06, relaxed": 0.55}, "barrier's_range_across_methods": {"eV": 0.4, "percent_of_their_mean": 76}, "zero-point_change_eV": -0.07, "rates": {"100 °C": {"prefactor_THz": 75.0, "log10_of_the_rate_per_second": {"r²SCAN": 9.5, "HSE06": 6.9, "DD-PBE0": 6.8, "HISS": 4.1, "HSE06, relaxed": 6.4}, "range_in_decades": 5.4}, "250 °C": {"prefactor_THz": 57.0, "log10_of_the_rate_per_second": {"r²SCAN": 10.7, "HSE06": 8.7, "DD-PBE0": 8.7, "HISS": 6.8, "HSE06, relaxed": 8.4}, "range_in_decades": 3.9}, "400 °C": {"prefactor_THz": 51.0, "log10_of_the_rate_per_second": {"r²SCAN": 11.3, "HSE06": 9.8, "DD-PBE0": 9.8, "HISS": 8.3, "HSE06, relaxed": 9.6}, "range_in_decades": 3.0}}}, {"hop": "the vacancy moves", "saddles_on_the_way": 4, "at_the_highest": "a rearrangement on the way", "film's_change": {"furthest_move": "O by 1.78 Å", "move_over_0.5_Å": "11 O, 4 In and 2 Ga", "bonds_broken": "5 In–O, 3 Ga–O and 1 Sn–O", "bonds_made": "5 In–O, 3 Ga–O and 1 Sn–O"}, "saddle": {"its_unstable_mode_moves_most": "O", "moving_O's_metals": "In at 2.08 Å (5 O), In at 2.11 Å (4 O)", "atoms_within_3.5_Å_of_the_moving_O_xyz": "O 0.00 0.00 0.00; In -1.59 -0.53 1.22; In 1.23 -1.66 -0.41; In -0.86 2.76 0.55; In 2.59 1.51 -0.18; O 1.04 2.80 -0.37; O -1.31 1.47 2.30; Ga -2.04 -0.12 -2.37; O -0.04 -3.21 0.14; O 0.77 -2.09 -2.34; O -2.51 -1.62 -1.54; O -0.96 -1.30 3.06", "imaginary_wavenumber_cm⁻¹": 75}, "end": {"metals_about_the_emptied_site": "In3"}, "end_over_the_start_eV": {"r²SCAN": 0.26, "HSE06": -0.01, "DD-PBE0": -0.02, "HISS": -0.37, "HSE06, relaxed": 0.0}, "barrier_eV": {"r²SCAN": 0.79, "HSE06": 0.58, "DD-PBE0": 0.57, "HISS": 0.3, "HSE06, relaxed": 0.59}, "barrier's_range_across_methods": {"eV": 0.49, "percent_of_their_mean": 87}, "zero-point_change_eV": 0.06, "rates": {"100 °C": {"prefactor_THz": 0.26, "log10_of_the_rate_per_second": {"r²SCAN": 0.7, "HSE06": 3.6, "DD-PBE0": 3.7, "HISS": 7.4, "HSE06, relaxed": 3.5}, "range_in_decades": 6.6}, "250 °C": {"prefactor_THz": 0.37, "log10_of_the_rate_per_second": {"r²SCAN": 4.0, "HSE06": 6.0, "DD-PBE0": 6.1, "HISS": 8.7, "HSE06, relaxed": 5.9}, "range_in_decades": 4.7}, "400 °C": {"prefactor_THz": 0.43, "log10_of_the_rate_per_second": {"r²SCAN": 5.7, "HSE06": 7.3, "DD-PBE0": 7.4, "HISS": 9.4, "HSE06, relaxed": 7.2}, "range_in_decades": 3.7}}}]}, {"charge": "0", "start": {"vacant_O_site_in_the_perfect_film": {"its_metals_(and_how_many_O_each_has)": "Ga at 1.84 Å (4 O), In at 2.06 Å (5 O), In at 2.20 Å (6 O)", "Bader_charge_e": -1.28, "electron's_potential_energy_over_the_mean_at_O_eV": -0.01}, "trapped_electrons": {"of_the_highest_filled_level": "Ga with 3 O has 19% (and gains 0.57 e), In with 5 O has 17% (and gains 0.54 e)", "closest_of_those_metals": "Ga–In at 2.88 Å, against 3.32 in the perfect film"}}, "search": "11 relaxations at neighbouring places, 11 NEBs and 15 saddles", "ionising": "It can give electrons to the conduction band. In r²SCAN the lowest such way found has its top 0.36 eV over the start. That is only an upper bound, and has no rate, since the band lies well over its true edge at this k-point.", "hops": "None with a converged saddle and its electrons trapped all the way was found within about 3.5 eV, which doesn't show that there is none.", "notes": ["The search went on past any minimum in which its electrons stayed on the same two metals, or in the same lone pair of a Sn, Sb or Ge, and counted that as its own site."]}], "note_on_the_runs": "A run of rough relaxations has up to four, with the time of all and the steps of the longest.", "run_times": ["rough r²SCAN relaxations of a search, in our DFT code, 6 runs (154 atoms): 319 to 1,544 s each on 4 vCPUs (AMD EPYC, Intel Xeon).", "rough r²SCAN bands, with their saddles and descents, in our DFT code, 44 runs (154 atoms): 238 to 6,136 s each on 4 vCPUs (AMD EPYC, Intel Xeon).", "r²SCAN saddle search and single point, in our DFT code, 5 runs (154 atoms): 269 to 446 s each on 8 vCPUs (AMD EPYC, Intel Xeon).", "single points in HSE06, DD-PBE0, HISS, with the search for lower states, in our DFT code, 6 runs (154 atoms): 38 to 52 s each on one H100.", "HSE06 saddle search and single point, in our DFT code, 3 runs (154 atoms): 29 to 38 s each on one H100.", "r²SCAN relaxation and single point, in our DFT code, 3 runs (154 atoms): 268 to 479 s each on 8 vCPUs (Intel Xeon).", "HSE06 relaxation and single point, in our DFT code, 3 runs (154 atoms): 22 to 28 s each on one H100.", "the whole cell's rough r²SCAN force constants, by finite differences, in our DFT code, 6 runs (154 atoms): 159 to 185 s each on one H100.", "single points in r²SCAN, HSE06, DD-PBE0, HISS, with the search for lower states, in our DFT code, 4 runs (154 atoms): 39 to 51 s each on one H100."]}